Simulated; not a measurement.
{"series": "Thermal ALD from Ir(acac)(CO)2 and NH3", "what_changes": "the film or its face", "about": "These values are gathered from the members' own records, and the series may have further members that aren't given here. A pair of members is compared in the methods that have both. The methods disagree on it if two put it in opposite orders, each by more than any stated margin, and it's otherwise too close to tell if one is within that margin. Signs are counted likewise. A percentage is null where the mean size is within the margin. Agreement between methods doesn't show that they're right.", "quantities": [{"quantity": "the lowest temperature at which the film grows, limited or not, in K", "methods_and_checks": ["Our own mean-field simulations of thermal ALD on one face of the film, every 25 °C from 50 to 650 °C, with rate constants from plane-wave DFT: rev-vdW-DF2's structures and vibrations, and each functional's single points. Doses are 10 Pa of the precursor for 2 s and 100 Pa of each co-reactant for 10 s. optB88-vdW is close kin to rev-vdW-DF2, and RPBE has no dispersion, which can give a molecule a false barrier to landing. The model has only the film's own surface and buries free carbon only where a quantity says so, so it can miss the decomposition that ends a real window. It assumes that by-products never return, so that an uphill cycle can run, that a dose of Si or B limits itself, and that just one layer of a compound film can react in a cycle, and mixes freely. It also assumes that H and a co-reactant's own species don't crowd the precursor's, though in DFT's layers they do. Many windows rest on that, so a note gives rev-vdW-DF2's value with shared crowding where it differs. Each cycle has its own list of steps, whose choice can change a carbon-bearing precursor's growth hundreds of times, and decide whether there is any. A full layer can jam, since a step's products need their whole size in it, which can give a false lack of growth. Growth can be very sensitive to those sizes: making one residue 7% smaller cut one cycle's a hundredfold, and giving fragments that differ only in H their own sizes, in place of one, moved some onsets by over 200 K, in several functionals alike. Growth counts as the film's where it's near its composition, the precursor doesn't go on depositing with its residues, and no one foreign solid stays favoured, with over one atom a nm² of its foreign elements on the face, through all the doses (in unlimited growth, the precursor's) of the last cycle, or of most of the last ones where they swing. One usually is after some dose, so a real film may be impure. Growth doesn't count as self-limited where a longer dose of the precursor, or of a co-reactant with Al or Zn, was found to raise the deposit steeply, to several layers. All four functionals put every checked deposition from a halide, a carbonyl or RuO4 too far uphill, by about half of its enthalpy's mean size, so a lack of growth, or etching, may be false even where they agree. This model missed our pass mark against published processes (70% of each outcome right, and temperatures within 50 K, better than guessing their median and 75% in order). So did an earlier version, whose cases guided its changes. It ran at its own doses, on flat faces, and is fitted to no case, but wasn't built blind to any. Growth counted, self-limited or not, at any temperature that the paper tried, unless one foreign solid stayed favoured. The figures are rev-vdW-DF2's. Its new cases are too few for a pass. Of 6 processes that grew the metal, it grew it in 3, but all of those are just old cases with one more dose. In 6 that grew an oxide or a nitride, it grew no metal, but nothing else either. For 7 precursors, its temperatures of decomposition were a mean 219 K from the published ones (42% of the absolute temperature; +162 K with its sign), or 120 K (23%; +40 K) if their carbon can become graphite, against 85 K for guessing their median. Many of the published ones are only upper bounds, and one is disputed. On the old cases, which are no test of the changes, it grew the metal in 19 of the 24 that did (RPBE in 4, and rev-vdW-DF2 in 2 if every adsorbate crowds every other), and wrongly in 3 of the 11 that didn't. It was off by 78 K (16%; +58 K) in 18 lowest reported temperatures of growth, against 47 K for guessing, and by 267 K (50%; +255 K) in 8 of decomposition, or 126 K (24%; +37 K) with graphite, against 86 K. Temperatures outside 50 to 650 °C count as those ends, and without graphite 9 of the 15 precursors didn't decompose below 650 °C. Most of the processes that grew the metal burn the ligands of Ru, Rh or Ir, and none confirms the model's growth from a chloride, or of a silicide or an aluminide. The model also missed our pass mark on published processes for Co, Cu, Ni, Pt, W and four nitrides, with no silicide or aluminide among them. They were listed beforehand, but the model was then changed after runs on closely related cycles, and a few weren't calculated. In rev-vdW-DF2 it grew the metal in 13 of 15 that did (7 if every adsorbate crowds every other, and 4 in RPBE), though two of those were only a Cu precursor's own decomposition. The count stayed at 13 until more of nitrogen's steps were added, which made it 14, but that came after these results had been seen, so the gain is no test. It grew the metal in just 2 of 12 more that had been set aside as poorer tests. It grew a conducting nitride in 2 of 10 that did, and only from 450 °C. Of 28 that gave an oxide, another nitride or nothing, it wrongly grew the conductor in 11 (4 with that crowding), and nothing in 14. With O₂ or O₃ as the only co-reactant, all 12 processes of Co, Cu, Ni and W really gave oxides, but it gave the metal in 7. It was off by a mean 122 K (23% of the absolute temperature; +89 K with its sign) in 11 lowest reported temperatures of growth, most of all on the nitrides, against 79 K for guessing their median. In 11 temperatures of decomposition, many only bounds and none on Cu or Ni, it was off by 264 K (51%; +264 K), or 135 K (26%; +84 K) with graphite, against 66 K. Those figures count as 650 °C the 2 that didn't grow below that, and the 7 that didn't decompose (1 with graphite)."], "members": [{"member": "Ir(100)", "note": "With shared crowding, 923 K. The cycles already deposit from 573 K in optB88-vdW (solid C) and 723 K in RPBE (solid C), and only the favouring of that solid keeps this from counting. How much of it would form wasn't calculated. At 375 °C rev-vdW-DF2 favours solid C after Ir(acac)(CO)2, by 1.00 eV an atom. The model keeps such atoms on top, for another dose to remove, so a real film may be less pure, or that solid. The precursor's carbon has no sink in the model's main runs, so any that stays shuts the face, and limits the growth by assumption. A lack of deposition by the precursor alone, or a window's upper end, is therefore no sign that it's stable. In the other limit, if its carbon can also become graphite with no barrier, which may be too easy, the precursor alone first goes on depositing at 175 °C in rev-vdW-DF2. Only bare C atoms and chains become graphite, so any other fragments can jam the face, and delay that by over 100 K. At 300 to 325 °C in optB88-vdW the cycles don't settle, but swing, and their mean is given. Such swings need the model's uniform layer, and may not be real.", "rev-vdW-DF2": 598.0, "r²SCAN+rVV10": 648.0, "optB88-vdW": 623.0, "RPBE": 748.0}, {"member": "Ir(111)", "note": "None up to 923 K in rev-vdW-DF2 and optB88-vdW. The cycles already deposit from 548 K in rev-vdW-DF2 (solid C), 573 K in r²SCAN+rVV10 (solid C) and 548 K in optB88-vdW (solid C), and only the favouring of that solid keeps this from counting. How much of it would form wasn't calculated. The precursor's carbon has no sink in the model's main runs, so any that stays shuts the face, and limits the growth by assumption. A lack of deposition by the precursor alone, or a window's upper end, is therefore no sign that it's stable. In the other limit, if its carbon can also become graphite with no barrier, which may be too easy, the precursor alone first goes on depositing at 175 °C in rev-vdW-DF2. Only bare C atoms and chains become graphite, so any other fragments can jam the face, and delay that by over 100 K.", "r²SCAN+rVV10": 623.0, "RPBE": 673.0}, {"member": "Ir(211)", "note": "With shared crowding, 723 K. The cycles already deposit from 498 K in rev-vdW-DF2 (solid C), 523 K in r²SCAN+rVV10 (solid C), 473 K in optB88-vdW (solid C) and 498 K in RPBE (solid C), and only the favouring of that solid keeps this from counting. How much of it would form wasn't calculated. At 350 °C rev-vdW-DF2 favours solid C after Ir(acac)(CO)2, by 1.11 eV an atom. The model keeps such atoms on top, for another dose to remove, so a real film may be less pure, or that solid. In the model all sites are alike, and each fragment and top has the best place that was found, so on this face every site can act as the step's edge, and the terraces have no paths of their own. As the precursor lands, a ligand already lets go of much of its hold on the metal, so its binding includes that, and its first barriers aren't those of the whole molecule. Whether a search finds such a form is partly chance, and can make similar precursors' binding differ by over 2 eV. The precursor's carbon has no sink in the model's main runs, so any that stays shuts the face, and limits the growth by assumption. A lack of deposition by the precursor alone, or a window's upper end, is therefore no sign that it's stable. In the other limit, if its carbon can also become graphite with no barrier, which may be too easy, the precursor alone first goes on depositing at 200 °C in rev-vdW-DF2. Only bare C atoms and chains become graphite, so any other fragments can jam the face, and delay that by over 100 K.", "rev-vdW-DF2": 548.0, "r²SCAN+rVV10": 573.0, "optB88-vdW": 548.0, "RPBE": 598.0}], "agreement": {"all methods but RPBE": {"on_each_member's_sign": {"agree": 2, "disagree": 0}, "on_each_pair's_order": {"agree": 1, "disagree": 0}}, "all methods": {"on_each_member's_sign": {"agree": 3, "disagree": 0}, "on_each_pair's_order": {"agree": 2, "disagree": 0, "too_close_to_tell": 1}}, "rev-vdW-DF2 against r²SCAN+rVV10": {"on_each_member's_sign": {"agree": 2, "disagree": 0}, "on_each_pair's_order": {"agree": 1, "disagree": 0}, "mean_difference": -37.5, "mean_absolute_difference_as_percent_of_the_mean_size": 6.1, "mean_absolute_difference_in_changes_between_members_as_percent_of_their_mean_size": 33.3}, "optB88-vdW against r²SCAN+rVV10": {"on_each_member's_sign": {"agree": 2, "disagree": 0}, "on_each_pair's_order": {"agree": 1, "disagree": 0}, "mean_absolute_difference_as_percent_of_the_mean_size": 4.1, "mean_absolute_difference_in_changes_between_members_as_percent_of_their_mean_size": 0.0}, "RPBE against r²SCAN+rVV10": {"on_each_member's_sign": {"agree": 3, "disagree": 0}, "on_each_pair's_order": {"agree": 2, "disagree": 0, "too_close_to_tell": 1}, "mean_difference": 58.3, "mean_absolute_difference_as_percent_of_the_mean_size": 9.5, "mean_absolute_difference_in_changes_between_members_as_percent_of_their_mean_size": 100.0}}}, {"quantity": "the lowest temperature at which the precursor by itself goes on depositing its metal, or a carbide, nitride, oxide or phosphide of it, in K", "methods_and_checks": ["Our own mean-field simulations of thermal ALD on one face of the film, every 25 °C from 50 to 650 °C, with rate constants from plane-wave DFT: rev-vdW-DF2's structures and vibrations, and each functional's single points. Doses are 10 Pa of the precursor for 2 s and 100 Pa of each co-reactant for 10 s. optB88-vdW is close kin to rev-vdW-DF2, and RPBE has no dispersion, which can give a molecule a false barrier to landing. The model has only the film's own surface and buries free carbon only where a quantity says so, so it can miss the decomposition that ends a real window. It assumes that by-products never return, so that an uphill cycle can run, that a dose of Si or B limits itself, and that just one layer of a compound film can react in a cycle, and mixes freely. It also assumes that H and a co-reactant's own species don't crowd the precursor's, though in DFT's layers they do. Many windows rest on that, so a note gives rev-vdW-DF2's value with shared crowding where it differs. Each cycle has its own list of steps, whose choice can change a carbon-bearing precursor's growth hundreds of times, and decide whether there is any. A full layer can jam, since a step's products need their whole size in it, which can give a false lack of growth. Growth can be very sensitive to those sizes: making one residue 7% smaller cut one cycle's a hundredfold, and giving fragments that differ only in H their own sizes, in place of one, moved some onsets by over 200 K, in several functionals alike. Growth counts as the film's where it's near its composition, the precursor doesn't go on depositing with its residues, and no one foreign solid stays favoured, with over one atom a nm² of its foreign elements on the face, through all the doses (in unlimited growth, the precursor's) of the last cycle, or of most of the last ones where they swing. One usually is after some dose, so a real film may be impure. Growth doesn't count as self-limited where a longer dose of the precursor, or of a co-reactant with Al or Zn, was found to raise the deposit steeply, to several layers. All four functionals put every checked deposition from a halide, a carbonyl or RuO4 too far uphill, by about half of its enthalpy's mean size, so a lack of growth, or etching, may be false even where they agree. This model missed our pass mark against published processes (70% of each outcome right, and temperatures within 50 K, better than guessing their median and 75% in order). So did an earlier version, whose cases guided its changes. It ran at its own doses, on flat faces, and is fitted to no case, but wasn't built blind to any. Growth counted, self-limited or not, at any temperature that the paper tried, unless one foreign solid stayed favoured. The figures are rev-vdW-DF2's. Its new cases are too few for a pass. Of 6 processes that grew the metal, it grew it in 3, but all of those are just old cases with one more dose. In 6 that grew an oxide or a nitride, it grew no metal, but nothing else either. For 7 precursors, its temperatures of decomposition were a mean 219 K from the published ones (42% of the absolute temperature; +162 K with its sign), or 120 K (23%; +40 K) if their carbon can become graphite, against 85 K for guessing their median. Many of the published ones are only upper bounds, and one is disputed. On the old cases, which are no test of the changes, it grew the metal in 19 of the 24 that did (RPBE in 4, and rev-vdW-DF2 in 2 if every adsorbate crowds every other), and wrongly in 3 of the 11 that didn't. It was off by 78 K (16%; +58 K) in 18 lowest reported temperatures of growth, against 47 K for guessing, and by 267 K (50%; +255 K) in 8 of decomposition, or 126 K (24%; +37 K) with graphite, against 86 K. Temperatures outside 50 to 650 °C count as those ends, and without graphite 9 of the 15 precursors didn't decompose below 650 °C. Most of the processes that grew the metal burn the ligands of Ru, Rh or Ir, and none confirms the model's growth from a chloride, or of a silicide or an aluminide. The model also missed our pass mark on published processes for Co, Cu, Ni, Pt, W and four nitrides, with no silicide or aluminide among them. They were listed beforehand, but the model was then changed after runs on closely related cycles, and a few weren't calculated. In rev-vdW-DF2 it grew the metal in 13 of 15 that did (7 if every adsorbate crowds every other, and 4 in RPBE), though two of those were only a Cu precursor's own decomposition. The count stayed at 13 until more of nitrogen's steps were added, which made it 14, but that came after these results had been seen, so the gain is no test. It grew the metal in just 2 of 12 more that had been set aside as poorer tests. It grew a conducting nitride in 2 of 10 that did, and only from 450 °C. Of 28 that gave an oxide, another nitride or nothing, it wrongly grew the conductor in 11 (4 with that crowding), and nothing in 14. With O₂ or O₃ as the only co-reactant, all 12 processes of Co, Cu, Ni and W really gave oxides, but it gave the metal in 7. It was off by a mean 122 K (23% of the absolute temperature; +89 K with its sign) in 11 lowest reported temperatures of growth, most of all on the nitrides, against 79 K for guessing their median. In 11 temperatures of decomposition, many only bounds and none on Cu or Ni, it was off by 264 K (51%; +264 K), or 135 K (26%; +84 K) with graphite, against 66 K. Those figures count as 650 °C the 2 that didn't grow below that, and the 7 that didn't decompose (1 with graphite)."], "members": [{"member": "Ir(100)", "note": "No temperature can be given in rev-vdW-DF2, r²SCAN+rVV10, optB88-vdW and RPBE. The precursor's carbon has no sink in the model's main runs, so any that stays shuts the face, and limits the growth by assumption. A lack of deposition by the precursor alone, or a window's upper end, is therefore no sign that it's stable. In the other limit, if its carbon can also become graphite with no barrier, which may be too easy, the precursor alone first goes on depositing at 175 °C in rev-vdW-DF2. Only bare C atoms and chains become graphite, so any other fragments can jam the face, and delay that by over 100 K."}, {"member": "Ir(111)", "note": "No temperature can be given in RPBE. The precursor's carbon has no sink in the model's main runs, so any that stays shuts the face, and limits the growth by assumption. A lack of deposition by the precursor alone, or a window's upper end, is therefore no sign that it's stable. In the other limit, if its carbon can also become graphite with no barrier, which may be too easy, the precursor alone first goes on depositing at 175 °C in rev-vdW-DF2. Only bare C atoms and chains become graphite, so any other fragments can jam the face, and delay that by over 100 K.", "rev-vdW-DF2": 573.0, "r²SCAN+rVV10": 598.0, "optB88-vdW": 573.0}, {"member": "Ir(211)", "note": "No temperature can be given in RPBE. With shared crowding, 648 K. In the model all sites are alike, and each fragment and top has the best place that was found, so on this face every site can act as the step's edge, and the terraces have no paths of their own. As the precursor lands, a ligand already lets go of much of its hold on the metal, so its binding includes that, and its first barriers aren't those of the whole molecule. Whether a search finds such a form is partly chance, and can make similar precursors' binding differ by over 2 eV. The precursor's carbon has no sink in the model's main runs, so any that stays shuts the face, and limits the growth by assumption. A lack of deposition by the precursor alone, or a window's upper end, is therefore no sign that it's stable. In the other limit, if its carbon can also become graphite with no barrier, which may be too easy, the precursor alone first goes on depositing at 200 °C in rev-vdW-DF2. Only bare C atoms and chains become graphite, so any other fragments can jam the face, and delay that by over 100 K.", "rev-vdW-DF2": 898.0, "r²SCAN+rVV10": 823.0, "optB88-vdW": 523.0}], "agreement": {"all methods": {"on_each_member's_sign": {"agree": 2, "disagree": 0}, "on_each_pair's_order": {"agree": 0, "disagree": 1}}, "r²SCAN+rVV10 against rev-vdW-DF2": {"on_each_member's_sign": {"agree": 2, "disagree": 0}, "on_each_pair's_order": {"agree": 1, "disagree": 0}, "mean_absolute_difference_as_percent_of_the_mean_size": 6.8, "mean_absolute_difference_in_changes_between_members_as_percent_of_their_mean_size": 30.8}, "optB88-vdW against rev-vdW-DF2": {"on_each_member's_sign": {"agree": 2, "disagree": 0}, "on_each_pair's_order": {"agree": 0, "disagree": 1}, "mean_difference": -188.0, "mean_absolute_difference_as_percent_of_the_mean_size": 25.5, "mean_absolute_difference_in_changes_between_members_as_percent_of_their_mean_size": 115.4}}}, {"quantity": "the lowest temperature at which one dose of the precursor by itself leaves a C atom a nm² in broken ligands, in K", "methods_and_checks": ["Our own mean-field simulations of thermal ALD on one face of the film, every 25 °C from 50 to 650 °C, with rate constants from plane-wave DFT: rev-vdW-DF2's structures and vibrations, and each functional's single points. Doses are 10 Pa of the precursor for 2 s and 100 Pa of each co-reactant for 10 s. optB88-vdW is close kin to rev-vdW-DF2, and RPBE has no dispersion, which can give a molecule a false barrier to landing. The model has only the film's own surface and buries free carbon only where a quantity says so, so it can miss the decomposition that ends a real window. It assumes that by-products never return, so that an uphill cycle can run, that a dose of Si or B limits itself, and that just one layer of a compound film can react in a cycle, and mixes freely. It also assumes that H and a co-reactant's own species don't crowd the precursor's, though in DFT's layers they do. Many windows rest on that, so a note gives rev-vdW-DF2's value with shared crowding where it differs. Each cycle has its own list of steps, whose choice can change a carbon-bearing precursor's growth hundreds of times, and decide whether there is any. A full layer can jam, since a step's products need their whole size in it, which can give a false lack of growth. Growth can be very sensitive to those sizes: making one residue 7% smaller cut one cycle's a hundredfold, and giving fragments that differ only in H their own sizes, in place of one, moved some onsets by over 200 K, in several functionals alike. Growth counts as the film's where it's near its composition, the precursor doesn't go on depositing with its residues, and no one foreign solid stays favoured, with over one atom a nm² of its foreign elements on the face, through all the doses (in unlimited growth, the precursor's) of the last cycle, or of most of the last ones where they swing. One usually is after some dose, so a real film may be impure. Growth doesn't count as self-limited where a longer dose of the precursor, or of a co-reactant with Al or Zn, was found to raise the deposit steeply, to several layers. All four functionals put every checked deposition from a halide, a carbonyl or RuO4 too far uphill, by about half of its enthalpy's mean size, so a lack of growth, or etching, may be false even where they agree. This model missed our pass mark against published processes (70% of each outcome right, and temperatures within 50 K, better than guessing their median and 75% in order). So did an earlier version, whose cases guided its changes. It ran at its own doses, on flat faces, and is fitted to no case, but wasn't built blind to any. Growth counted, self-limited or not, at any temperature that the paper tried, unless one foreign solid stayed favoured. The figures are rev-vdW-DF2's. Its new cases are too few for a pass. Of 6 processes that grew the metal, it grew it in 3, but all of those are just old cases with one more dose. In 6 that grew an oxide or a nitride, it grew no metal, but nothing else either. For 7 precursors, its temperatures of decomposition were a mean 219 K from the published ones (42% of the absolute temperature; +162 K with its sign), or 120 K (23%; +40 K) if their carbon can become graphite, against 85 K for guessing their median. Many of the published ones are only upper bounds, and one is disputed. On the old cases, which are no test of the changes, it grew the metal in 19 of the 24 that did (RPBE in 4, and rev-vdW-DF2 in 2 if every adsorbate crowds every other), and wrongly in 3 of the 11 that didn't. It was off by 78 K (16%; +58 K) in 18 lowest reported temperatures of growth, against 47 K for guessing, and by 267 K (50%; +255 K) in 8 of decomposition, or 126 K (24%; +37 K) with graphite, against 86 K. Temperatures outside 50 to 650 °C count as those ends, and without graphite 9 of the 15 precursors didn't decompose below 650 °C. Most of the processes that grew the metal burn the ligands of Ru, Rh or Ir, and none confirms the model's growth from a chloride, or of a silicide or an aluminide. The model also missed our pass mark on published processes for Co, Cu, Ni, Pt, W and four nitrides, with no silicide or aluminide among them. They were listed beforehand, but the model was then changed after runs on closely related cycles, and a few weren't calculated. In rev-vdW-DF2 it grew the metal in 13 of 15 that did (7 if every adsorbate crowds every other, and 4 in RPBE), though two of those were only a Cu precursor's own decomposition. The count stayed at 13 until more of nitrogen's steps were added, which made it 14, but that came after these results had been seen, so the gain is no test. It grew the metal in just 2 of 12 more that had been set aside as poorer tests. It grew a conducting nitride in 2 of 10 that did, and only from 450 °C. Of 28 that gave an oxide, another nitride or nothing, it wrongly grew the conductor in 11 (4 with that crowding), and nothing in 14. With O₂ or O₃ as the only co-reactant, all 12 processes of Co, Cu, Ni and W really gave oxides, but it gave the metal in 7. It was off by a mean 122 K (23% of the absolute temperature; +89 K with its sign) in 11 lowest reported temperatures of growth, most of all on the nitrides, against 79 K for guessing their median. In 11 temperatures of decomposition, many only bounds and none on Cu or Ni, it was off by 264 K (51%; +264 K), or 135 K (26%; +84 K) with graphite, against 66 K. Those figures count as 650 °C the 2 that didn't grow below that, and the 7 that didn't decompose (1 with graphite)."], "members": [{"member": "Ir(100)", "note": "Perhaps lower in rev-vdW-DF2, r²SCAN+rVV10, optB88-vdW and RPBE. The precursor's carbon has no sink in the model's main runs, so any that stays shuts the face, and limits the growth by assumption. A lack of deposition by the precursor alone, or a window's upper end, is therefore no sign that it's stable. In the other limit, if its carbon can also become graphite with no barrier, which may be too easy, the precursor alone first goes on depositing at 175 °C in rev-vdW-DF2. Only bare C atoms and chains become graphite, so any other fragments can jam the face, and delay that by over 100 K.", "rev-vdW-DF2": 323.0, "r²SCAN+rVV10": 323.0, "optB88-vdW": 323.0, "RPBE": 323.0}, {"member": "Ir(111)", "note": "None up to 923 K in RPBE. Perhaps lower in rev-vdW-DF2, r²SCAN+rVV10 and optB88-vdW. The precursor's carbon has no sink in the model's main runs, so any that stays shuts the face, and limits the growth by assumption. A lack of deposition by the precursor alone, or a window's upper end, is therefore no sign that it's stable. In the other limit, if its carbon can also become graphite with no barrier, which may be too easy, the precursor alone first goes on depositing at 175 °C in rev-vdW-DF2. Only bare C atoms and chains become graphite, so any other fragments can jam the face, and delay that by over 100 K.", "rev-vdW-DF2": 323.0, "r²SCAN+rVV10": 323.0, "optB88-vdW": 323.0}, {"member": "Ir(211)", "note": "Perhaps lower in rev-vdW-DF2, r²SCAN+rVV10, optB88-vdW and RPBE. In the model all sites are alike, and each fragment and top has the best place that was found, so on this face every site can act as the step's edge, and the terraces have no paths of their own. As the precursor lands, a ligand already lets go of much of its hold on the metal, so its binding includes that, and its first barriers aren't those of the whole molecule. Whether a search finds such a form is partly chance, and can make similar precursors' binding differ by over 2 eV. The precursor's carbon has no sink in the model's main runs, so any that stays shuts the face, and limits the growth by assumption. A lack of deposition by the precursor alone, or a window's upper end, is therefore no sign that it's stable. In the other limit, if its carbon can also become graphite with no barrier, which may be too easy, the precursor alone first goes on depositing at 200 °C in rev-vdW-DF2. Only bare C atoms and chains become graphite, so any other fragments can jam the face, and delay that by over 100 K.", "rev-vdW-DF2": 323.0, "r²SCAN+rVV10": 323.0, "optB88-vdW": 323.0, "RPBE": 323.0}], "agreement": {"all methods but RPBE": {"on_each_member's_sign": {"agree": 3, "disagree": 0}, "on_each_pair's_order": {"agree": 0, "disagree": 0, "too_close_to_tell": 3}}, "all methods": {"on_each_member's_sign": {"agree": 3, "disagree": 0}, "on_each_pair's_order": {"agree": 0, "disagree": 0, "too_close_to_tell": 3}}, "r²SCAN+rVV10 against rev-vdW-DF2": {"on_each_member's_sign": {"agree": 3, "disagree": 0}, "on_each_pair's_order": {"agree": 0, "disagree": 0, "too_close_to_tell": 3}, "mean_difference": 0.0, "mean_absolute_difference_as_percent_of_the_mean_size": 0.0, "mean_absolute_difference_in_changes_between_members_as_percent_of_their_mean_size": null}, "optB88-vdW against rev-vdW-DF2": {"on_each_member's_sign": {"agree": 3, "disagree": 0}, "on_each_pair's_order": {"agree": 0, "disagree": 0, "too_close_to_tell": 3}, "mean_difference": 0.0, "mean_absolute_difference_as_percent_of_the_mean_size": 0.0, "mean_absolute_difference_in_changes_between_members_as_percent_of_their_mean_size": null}, "RPBE against rev-vdW-DF2": {"on_each_member's_sign": {"agree": 2, "disagree": 0}, "on_each_pair's_order": {"agree": 0, "disagree": 0, "too_close_to_tell": 1}, "mean_difference": 0.0, "mean_absolute_difference_as_percent_of_the_mean_size": 0.0, "mean_absolute_difference_in_changes_between_members_as_percent_of_their_mean_size": null}}}, {"quantity": "the lowest temperature at which the precursor by itself goes on depositing if its carbon can also become graphite with no barrier, in K", "methods_and_checks": ["Our own mean-field simulations of thermal ALD on one face of the film, every 25 °C from 50 to 650 °C, with rate constants from plane-wave DFT: rev-vdW-DF2's structures and vibrations, and each functional's single points. Doses are 10 Pa of the precursor for 2 s and 100 Pa of each co-reactant for 10 s. optB88-vdW is close kin to rev-vdW-DF2, and RPBE has no dispersion, which can give a molecule a false barrier to landing. The model has only the film's own surface and buries free carbon only where a quantity says so, so it can miss the decomposition that ends a real window. It assumes that by-products never return, so that an uphill cycle can run, that a dose of Si or B limits itself, and that just one layer of a compound film can react in a cycle, and mixes freely. It also assumes that H and a co-reactant's own species don't crowd the precursor's, though in DFT's layers they do. Many windows rest on that, so a note gives rev-vdW-DF2's value with shared crowding where it differs. Each cycle has its own list of steps, whose choice can change a carbon-bearing precursor's growth hundreds of times, and decide whether there is any. A full layer can jam, since a step's products need their whole size in it, which can give a false lack of growth. Growth can be very sensitive to those sizes: making one residue 7% smaller cut one cycle's a hundredfold, and giving fragments that differ only in H their own sizes, in place of one, moved some onsets by over 200 K, in several functionals alike. Growth counts as the film's where it's near its composition, the precursor doesn't go on depositing with its residues, and no one foreign solid stays favoured, with over one atom a nm² of its foreign elements on the face, through all the doses (in unlimited growth, the precursor's) of the last cycle, or of most of the last ones where they swing. One usually is after some dose, so a real film may be impure. Growth doesn't count as self-limited where a longer dose of the precursor, or of a co-reactant with Al or Zn, was found to raise the deposit steeply, to several layers. All four functionals put every checked deposition from a halide, a carbonyl or RuO4 too far uphill, by about half of its enthalpy's mean size, so a lack of growth, or etching, may be false even where they agree. This model missed our pass mark against published processes (70% of each outcome right, and temperatures within 50 K, better than guessing their median and 75% in order). So did an earlier version, whose cases guided its changes. It ran at its own doses, on flat faces, and is fitted to no case, but wasn't built blind to any. Growth counted, self-limited or not, at any temperature that the paper tried, unless one foreign solid stayed favoured. The figures are rev-vdW-DF2's. Its new cases are too few for a pass. Of 6 processes that grew the metal, it grew it in 3, but all of those are just old cases with one more dose. In 6 that grew an oxide or a nitride, it grew no metal, but nothing else either. For 7 precursors, its temperatures of decomposition were a mean 219 K from the published ones (42% of the absolute temperature; +162 K with its sign), or 120 K (23%; +40 K) if their carbon can become graphite, against 85 K for guessing their median. Many of the published ones are only upper bounds, and one is disputed. On the old cases, which are no test of the changes, it grew the metal in 19 of the 24 that did (RPBE in 4, and rev-vdW-DF2 in 2 if every adsorbate crowds every other), and wrongly in 3 of the 11 that didn't. It was off by 78 K (16%; +58 K) in 18 lowest reported temperatures of growth, against 47 K for guessing, and by 267 K (50%; +255 K) in 8 of decomposition, or 126 K (24%; +37 K) with graphite, against 86 K. Temperatures outside 50 to 650 °C count as those ends, and without graphite 9 of the 15 precursors didn't decompose below 650 °C. Most of the processes that grew the metal burn the ligands of Ru, Rh or Ir, and none confirms the model's growth from a chloride, or of a silicide or an aluminide. The model also missed our pass mark on published processes for Co, Cu, Ni, Pt, W and four nitrides, with no silicide or aluminide among them. They were listed beforehand, but the model was then changed after runs on closely related cycles, and a few weren't calculated. In rev-vdW-DF2 it grew the metal in 13 of 15 that did (7 if every adsorbate crowds every other, and 4 in RPBE), though two of those were only a Cu precursor's own decomposition. The count stayed at 13 until more of nitrogen's steps were added, which made it 14, but that came after these results had been seen, so the gain is no test. It grew the metal in just 2 of 12 more that had been set aside as poorer tests. It grew a conducting nitride in 2 of 10 that did, and only from 450 °C. Of 28 that gave an oxide, another nitride or nothing, it wrongly grew the conductor in 11 (4 with that crowding), and nothing in 14. With O₂ or O₃ as the only co-reactant, all 12 processes of Co, Cu, Ni and W really gave oxides, but it gave the metal in 7. It was off by a mean 122 K (23% of the absolute temperature; +89 K with its sign) in 11 lowest reported temperatures of growth, most of all on the nitrides, against 79 K for guessing their median. In 11 temperatures of decomposition, many only bounds and none on Cu or Ni, it was off by 264 K (51%; +264 K), or 135 K (26%; +84 K) with graphite, against 66 K. Those figures count as 650 °C the 2 that didn't grow below that, and the 7 that didn't decompose (1 with graphite)."], "members": [{"member": "Ir(100)", "note": "With shared crowding, 473 K. The precursor's carbon has no sink in the model's main runs, so any that stays shuts the face, and limits the growth by assumption. A lack of deposition by the precursor alone, or a window's upper end, is therefore no sign that it's stable. In the other limit, if its carbon can also become graphite with no barrier, which may be too easy, the precursor alone first goes on depositing at 175 °C in rev-vdW-DF2. Only bare C atoms and chains become graphite, so any other fragments can jam the face, and delay that by over 100 K.", "rev-vdW-DF2": 448.0, "r²SCAN+rVV10": 448.0, "optB88-vdW": 473.0, "RPBE": 448.0}, {"member": "Ir(111)", "note": "The precursor's carbon has no sink in the model's main runs, so any that stays shuts the face, and limits the growth by assumption. A lack of deposition by the precursor alone, or a window's upper end, is therefore no sign that it's stable. In the other limit, if its carbon can also become graphite with no barrier, which may be too easy, the precursor alone first goes on depositing at 175 °C in rev-vdW-DF2. Only bare C atoms and chains become graphite, so any other fragments can jam the face, and delay that by over 100 K.", "rev-vdW-DF2": 448.0, "r²SCAN+rVV10": 473.0, "optB88-vdW": 448.0, "RPBE": 523.0}, {"member": "Ir(211)", "note": "In the model all sites are alike, and each fragment and top has the best place that was found, so on this face every site can act as the step's edge, and the terraces have no paths of their own. As the precursor lands, a ligand already lets go of much of its hold on the metal, so its binding includes that, and its first barriers aren't those of the whole molecule. Whether a search finds such a form is partly chance, and can make similar precursors' binding differ by over 2 eV. The precursor's carbon has no sink in the model's main runs, so any that stays shuts the face, and limits the growth by assumption. A lack of deposition by the precursor alone, or a window's upper end, is therefore no sign that it's stable. In the other limit, if its carbon can also become graphite with no barrier, which may be too easy, the precursor alone first goes on depositing at 200 °C in rev-vdW-DF2. Only bare C atoms and chains become graphite, so any other fragments can jam the face, and delay that by over 100 K.", "rev-vdW-DF2": 473.0, "r²SCAN+rVV10": 498.0, "optB88-vdW": 498.0, "RPBE": 448.0}], "agreement": {"all methods but RPBE": {"on_each_member's_sign": {"agree": 3, "disagree": 0}, "on_each_pair's_order": {"agree": 0, "disagree": 0, "too_close_to_tell": 3}}, "all methods": {"on_each_member's_sign": {"agree": 3, "disagree": 0}, "on_each_pair's_order": {"agree": 0, "disagree": 1, "too_close_to_tell": 2}}, "r²SCAN+rVV10 against rev-vdW-DF2": {"on_each_member's_sign": {"agree": 3, "disagree": 0}, "on_each_pair's_order": {"agree": 0, "disagree": 0, "too_close_to_tell": 3}, "mean_difference": 16.7, "mean_absolute_difference_as_percent_of_the_mean_size": 3.7, "mean_absolute_difference_in_changes_between_members_as_percent_of_their_mean_size": null}, "optB88-vdW against rev-vdW-DF2": {"on_each_member's_sign": {"agree": 3, "disagree": 0}, "on_each_pair's_order": {"agree": 0, "disagree": 0, "too_close_to_tell": 3}, "mean_difference": 16.7, "mean_absolute_difference_as_percent_of_the_mean_size": 3.7, "mean_absolute_difference_in_changes_between_members_as_percent_of_their_mean_size": null}, "RPBE against rev-vdW-DF2": {"on_each_member's_sign": {"agree": 3, "disagree": 0}, "on_each_pair's_order": {"agree": 0, "disagree": 0, "too_close_to_tell": 3}, "mean_difference": 16.7, "mean_absolute_difference_as_percent_of_the_mean_size": 7.3, "mean_absolute_difference_in_changes_between_members_as_percent_of_their_mean_size": null}}}, {"quantity": "the width of the film's window of self-limited growth up to 400 °C, in K (25 for each temperature in it)", "methods_and_checks": ["Our own mean-field simulations of thermal ALD on one face of the film, every 25 °C from 50 to 650 °C, with rate constants from plane-wave DFT: rev-vdW-DF2's structures and vibrations, and each functional's single points. Doses are 10 Pa of the precursor for 2 s and 100 Pa of each co-reactant for 10 s. optB88-vdW is close kin to rev-vdW-DF2, and RPBE has no dispersion, which can give a molecule a false barrier to landing. The model has only the film's own surface and buries free carbon only where a quantity says so, so it can miss the decomposition that ends a real window. It assumes that by-products never return, so that an uphill cycle can run, that a dose of Si or B limits itself, and that just one layer of a compound film can react in a cycle, and mixes freely. It also assumes that H and a co-reactant's own species don't crowd the precursor's, though in DFT's layers they do. Many windows rest on that, so a note gives rev-vdW-DF2's value with shared crowding where it differs. Each cycle has its own list of steps, whose choice can change a carbon-bearing precursor's growth hundreds of times, and decide whether there is any. A full layer can jam, since a step's products need their whole size in it, which can give a false lack of growth. Growth can be very sensitive to those sizes: making one residue 7% smaller cut one cycle's a hundredfold, and giving fragments that differ only in H their own sizes, in place of one, moved some onsets by over 200 K, in several functionals alike. Growth counts as the film's where it's near its composition, the precursor doesn't go on depositing with its residues, and no one foreign solid stays favoured, with over one atom a nm² of its foreign elements on the face, through all the doses (in unlimited growth, the precursor's) of the last cycle, or of most of the last ones where they swing. One usually is after some dose, so a real film may be impure. Growth doesn't count as self-limited where a longer dose of the precursor, or of a co-reactant with Al or Zn, was found to raise the deposit steeply, to several layers. All four functionals put every checked deposition from a halide, a carbonyl or RuO4 too far uphill, by about half of its enthalpy's mean size, so a lack of growth, or etching, may be false even where they agree. This model missed our pass mark against published processes (70% of each outcome right, and temperatures within 50 K, better than guessing their median and 75% in order). So did an earlier version, whose cases guided its changes. It ran at its own doses, on flat faces, and is fitted to no case, but wasn't built blind to any. Growth counted, self-limited or not, at any temperature that the paper tried, unless one foreign solid stayed favoured. The figures are rev-vdW-DF2's. Its new cases are too few for a pass. Of 6 processes that grew the metal, it grew it in 3, but all of those are just old cases with one more dose. In 6 that grew an oxide or a nitride, it grew no metal, but nothing else either. For 7 precursors, its temperatures of decomposition were a mean 219 K from the published ones (42% of the absolute temperature; +162 K with its sign), or 120 K (23%; +40 K) if their carbon can become graphite, against 85 K for guessing their median. Many of the published ones are only upper bounds, and one is disputed. On the old cases, which are no test of the changes, it grew the metal in 19 of the 24 that did (RPBE in 4, and rev-vdW-DF2 in 2 if every adsorbate crowds every other), and wrongly in 3 of the 11 that didn't. It was off by 78 K (16%; +58 K) in 18 lowest reported temperatures of growth, against 47 K for guessing, and by 267 K (50%; +255 K) in 8 of decomposition, or 126 K (24%; +37 K) with graphite, against 86 K. Temperatures outside 50 to 650 °C count as those ends, and without graphite 9 of the 15 precursors didn't decompose below 650 °C. Most of the processes that grew the metal burn the ligands of Ru, Rh or Ir, and none confirms the model's growth from a chloride, or of a silicide or an aluminide. The model also missed our pass mark on published processes for Co, Cu, Ni, Pt, W and four nitrides, with no silicide or aluminide among them. They were listed beforehand, but the model was then changed after runs on closely related cycles, and a few weren't calculated. In rev-vdW-DF2 it grew the metal in 13 of 15 that did (7 if every adsorbate crowds every other, and 4 in RPBE), though two of those were only a Cu precursor's own decomposition. The count stayed at 13 until more of nitrogen's steps were added, which made it 14, but that came after these results had been seen, so the gain is no test. It grew the metal in just 2 of 12 more that had been set aside as poorer tests. It grew a conducting nitride in 2 of 10 that did, and only from 450 °C. Of 28 that gave an oxide, another nitride or nothing, it wrongly grew the conductor in 11 (4 with that crowding), and nothing in 14. With O₂ or O₃ as the only co-reactant, all 12 processes of Co, Cu, Ni and W really gave oxides, but it gave the metal in 7. It was off by a mean 122 K (23% of the absolute temperature; +89 K with its sign) in 11 lowest reported temperatures of growth, most of all on the nitrides, against 79 K for guessing their median. In 11 temperatures of decomposition, many only bounds and none on Cu or Ni, it was off by 264 K (51%; +264 K), or 135 K (26%; +84 K) with graphite, against 66 K. Those figures count as 650 °C the 2 that didn't grow below that, and the 7 that didn't decompose (1 with graphite)."], "members": [{"member": "Ir(100)", "note": "With shared crowding, 0 K. The precursor's own deposition leaves 0 K of rev-vdW-DF2's window if its carbon can also become graphite with no barrier. At 375 °C rev-vdW-DF2 favours solid C after Ir(acac)(CO)2, by 1.00 eV an atom. The model keeps such atoms on top, for another dose to remove, so a real film may be less pure, or that solid. The precursor's carbon has no sink in the model's main runs, so any that stays shuts the face, and limits the growth by assumption. A lack of deposition by the precursor alone, or a window's upper end, is therefore no sign that it's stable. In the other limit, if its carbon can also become graphite with no barrier, which may be too easy, the precursor alone first goes on depositing at 175 °C in rev-vdW-DF2. Only bare C atoms and chains become graphite, so any other fragments can jam the face, and delay that by over 100 K. At 300 to 325 °C in optB88-vdW the cycles don't settle, but swing, and their mean is given. Such swings need the model's uniform layer, and may not be real.", "rev-vdW-DF2": 100.0, "r²SCAN+rVV10": 50.0, "optB88-vdW": 75.0, "RPBE": 0.0}, {"member": "Ir(111)", "note": "The precursor's carbon has no sink in the model's main runs, so any that stays shuts the face, and limits the growth by assumption. A lack of deposition by the precursor alone, or a window's upper end, is therefore no sign that it's stable. In the other limit, if its carbon can also become graphite with no barrier, which may be too easy, the precursor alone first goes on depositing at 175 °C in rev-vdW-DF2. Only bare C atoms and chains become graphite, so any other fragments can jam the face, and delay that by over 100 K.", "rev-vdW-DF2": 0.0, "optB88-vdW": 0.0}, {"member": "Ir(211)", "note": "With shared crowding, 0 K. The precursor's own deposition leaves 0 K of rev-vdW-DF2's window if its carbon can also become graphite with no barrier. At 350 °C rev-vdW-DF2 favours solid C after Ir(acac)(CO)2, by 1.11 eV an atom. The model keeps such atoms on top, for another dose to remove, so a real film may be less pure, or that solid. In the model all sites are alike, and each fragment and top has the best place that was found, so on this face every site can act as the step's edge, and the terraces have no paths of their own. As the precursor lands, a ligand already lets go of much of its hold on the metal, so its binding includes that, and its first barriers aren't those of the whole molecule. Whether a search finds such a form is partly chance, and can make similar precursors' binding differ by over 2 eV. The precursor's carbon has no sink in the model's main runs, so any that stays shuts the face, and limits the growth by assumption. A lack of deposition by the precursor alone, or a window's upper end, is therefore no sign that it's stable. In the other limit, if its carbon can also become graphite with no barrier, which may be too easy, the precursor alone first goes on depositing at 200 °C in rev-vdW-DF2. Only bare C atoms and chains become graphite, so any other fragments can jam the face, and delay that by over 100 K.", "rev-vdW-DF2": 150.0, "r²SCAN+rVV10": 125.0, "RPBE": 100.0}]}]}